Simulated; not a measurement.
{"series": "A film of a polar (Pca2₁) fluorite-type crystal (111), 6 cation planes thick, at the polar bulk's lattice, between Ru(0001) electrodes, polarised upwards, with one O vacancy just under cation plane 2 (by its place in the cubic fluorite), on a site that is fourfold in the bulk", "what_changes": "the film", "about": "These values are gathered from the members' own records, and the series may have further members that aren't given here. A pair of members is compared in the methods that have both. The methods disagree on it if two put it in opposite orders, each by more than any stated margin, and it's otherwise too close to tell if one is within that margin. Signs are counted likewise. A percentage is null where the mean size is within the margin. Agreement between methods doesn't show that they're right.", "quantities": [{"quantity": "the energy to make the defect, in eV, against half of O₂", "methods_and_checks": ["Each is a shorted, periodic stack at 0 K, relaxed in r²SCAN+rVV10 in VASP from one domain, with interfaces that the learned potential PET-MAD proposed. The other methods are single points on that structure. The electrodes are strained onto the film, by amounts and in cells that can differ between members. An alloy is one ordered arrangement. A stack with an electrode of pure Fe, Co or Ni has collinear spin, and any other has no spin, even if it's magnetic. A defect can trade electrons with the electrodes, and a charged one is then a sheet of charge, which can cost more than a dilute one would. These energies have no measured values to be checked against. Faces of nearly the same energy can have very different barriers, and the search can miss a lower one. Between HfO₂, Hf₀.₅Zr₀.₅O₂ and ZrO₂ on one electrode, beyond the usual shift between those films, 30% of the barriers differed by over 0.25 eV (14% of their mean), and the worst by 2.5 eV, which can reverse the change on switching. So such a difference may come from the face that was found, and not from the film or electrode."], "members": [{"member": "HfO₂", "note": "There is one in 45 Å², and the emptied site is 2.2 Å above the bottom cation plane. Its cell has 45 Å², with an electrode strained by up to 2%. It has doubts on a change in the film itself.", "r²SCAN+rVV10": 6.52, "PBEsol": 6.0, "LDA": 6.6, "RPBE": 5.22}, {"member": "Hf₀.₅Zr₀.₅O₂", "note": "There is one in 45 Å², and the emptied site is 2.2 Å above the bottom cation plane. Its cell has 45 Å², with an electrode strained by up to 3%.", "r²SCAN+rVV10": 6.25, "PBEsol": 5.75, "LDA": 6.31, "RPBE": 5.09}, {"member": "ZrO₂", "note": "There is one in 46 Å², and the emptied site is 2.3 Å above the bottom cation plane. Its cell has 46 Å², with an electrode strained by up to 3%. It has doubts on large moves of the atoms near its defect and a change in the film itself.", "r²SCAN+rVV10": 5.45, "PBEsol": 5.03, "LDA": 5.44, "RPBE": 4.56}], "agreement": {"margin": 0.05, "all methods": {"on_each_member's_sign": {"agree": 3, "disagree": 0}, "on_each_pair's_order": {"agree": 3, "disagree": 0}}, "PBEsol against r²SCAN+rVV10": {"on_each_member's_sign": {"agree": 3, "disagree": 0}, "on_each_pair's_order": {"agree": 3, "disagree": 0}, "mean_difference": -0.48, "mean_absolute_difference_as_percent_of_the_mean_size": 7.9, "mean_absolute_difference_in_changes_between_members_as_percent_of_their_mean_size": 9.3}, "LDA against r²SCAN+rVV10": {"on_each_member's_sign": {"agree": 3, "disagree": 0}, "on_each_pair's_order": {"agree": 3, "disagree": 0}, "mean_difference": 0.0433, "mean_absolute_difference_as_percent_of_the_mean_size": 0.8, "mean_absolute_difference_in_changes_between_members_as_percent_of_their_mean_size": 8.4}, "RPBE against r²SCAN+rVV10": {"on_each_member's_sign": {"agree": 3, "disagree": 0}, "on_each_pair's_order": {"agree": 3, "disagree": 0}, "mean_difference": -1.12, "mean_absolute_difference_as_percent_of_the_mean_size": 18.4, "mean_absolute_difference_in_changes_between_members_as_percent_of_their_mean_size": 38.3}}}]}